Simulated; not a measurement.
{"subject": "a clean grain boundary", "material": "NiSi2 (fluorite)", "boundary": "Σ11 (113)[1-10] symmetric tilt boundary", "method": "Plane-wave PAW DFT in our DFT code, at 0 K, without vibrations or spin–orbit coupling. The cell is a periodic bicrystal of 42 atoms, with two equivalent boundaries about 12 Å apart. r²SCAN relaxed its atoms (to 0.01 eV/Å, from a shaken start in place of the program's test for saddles) and its third vector, with the other two held at r²SCAN's bulk lattice. The boundary's energy is the bicrystal's excess over the perfect crystal, on the same k-points in the plane. The work of separation is the energy to part one boundary into two faces in the same repeat, so it has no plastic work and no larger reconstruction. The faces are as the cut leaves them, and may keep part of the boundary. r²SCAN relaxed the faces on a coarser mesh, and their energy is on the bicrystal's. The values in PBEsol and RPBE are single points on r²SCAN's structures, scaled evenly to each method's own bulk volume. The bicrystal's mesh has 144 k-points, a Gaussian smearing of 0.15 eV is extrapolated to none, and the smooth cutoff's middle is 480 eV in r²SCAN, 450 eV in PBEsol and 450 eV in RPBE. The search for lower electronic states was on for these energies.", "search": "Potentials only proposed the structures. 2,707 trials, many with annealing, varied the grains' slide and the boundary's number of atoms, in repeats of up to 4 coincidence cells, at the crystal's own composition. Most ran on the learned potential NEP89, and the learned potential PET-MAD ranked the best. The first two searches, which were independent, ended on the same energy. r²SCAN relaxed 6 candidates, and this is the lowest that ended soundly, or the simplest within 0.003 J/m² plus 0.7% of it. The cut is the weakest that the potential found among 25 flat and wavy ones.", "lab_check": "Our energies of conducting compounds' boundaries have no lab check, as we found no usable measurement.", "our_tests": "These are of samples from all our crystals. Of 62 boundaries searched again, about three times as long and from other seeds, 4 fell by 3 to 5% in energy and no other by over 1%. In 30, grains 1.7 times as thick changed the energy by 1.3% on average (at most 6.5%), and the excess volume by 0.03 Å (10% of its mean). Relaxing 13 again, with no symmetry and the program's own tolerances and test for saddles, left 12 within 0.5%, while one grain of the other transformed. On six, VASP's r²SCAN was within 3% of our DFT code's in the work of separation, and in the energy within 4%, or 0.003 J/m² for a twin of 0.02.", "doubts": ["Its work of separation is an upper bound, as a larger repeat or a further search may find a weaker cut."], "geometry": {"relation": "The upper grain is the lower one turned by 180° about the boundary's normal.", "disorientation_deg": 50.5, "lower_grain's_directions": {"x": "[1-10]", "y": "[33-2]"}, "r²SCAN_lattice_constants_A": [5.386, 5.386, 5.386], "in_series": ["symmetric tilt about [1-10], at 50.5° (the tilt angle, which is 0° on (001))", "symmetric tilt about [11-2], at 63.0° (the tilt angle, which is 0° on (1-10))", "the misorientation of the (113) twin, on other planes through [1-10], at 0.0° (the plane's inclination to (113))"]}, "boundary_energy_J_m2": {"r²SCAN": 0.734, "PBEsol": 0.72, "RPBE": 0.63}, "work_of_separation_J_m2": {"r²SCAN": 2.15, "PBEsol": 2.4, "RPBE": 1.62}, "agreement": "The methods agree on the sign of the boundary's energy, and span 14% of r²SCAN's value. The methods agree on the sign of the work of separation, and span 36% of r²SCAN's value.", "r²SCAN_form": {"about": "A bond joins unlike atoms within 2.92 Å, so any between like atoms go uncounted. An atom is disturbed if its nearest shells, of twelve or more atoms, lie, as a root mean square, over a tenth of the shortest bond from their places in either grain. A hole's radius is the distance from its middle to the nearest nucleus. Counts are for one boundary.", "excess_volume_A3_per_A2": 0.31, "repeat_in_coincidence_cells": 1, "repeat's_area_A2": 24.1, "the_boundary's_plane_is": "a mirror", "disturbed_atoms_per_nm2": 54.0, "net_bonds_missing_per_nm2": 8.3, "bonds_cut_in_separation_per_nm2": 20.8, "shortest_distances_A": {"bicrystal": {"Ni–Ni": 3.69, "Ni–Si": 2.25, "Si–Si": 2.4}, "bulk": {"Ni–Ni": 3.81, "Ni–Si": 2.33, "Si–Si": 2.69}}, "roomiest_hole's_radius_A": {"bicrystal": 2.31, "bulk": 2.33}}, "r²SCAN_sites": {"about": "The 10 most disturbed of the boundary's unlike sites, and then the bulk's.", "columns": ["element", "height_over_the_boundary_A", "in_each_repeat", "bonds", "shortest_bond_A", "mean_bond_A", "voronoi_volume_A3", "bader_charge_e"], "rows": [["Si", 0.0, 1, 3, 2.29, 2.36, 15.3, 0.22], ["Si", 0.0, 1, 3, 2.37, 2.38, 14.8, 0.38], ["Ni", 0.0, 1, 8, 2.38, 2.4, 12.5, -0.68], ["Ni", 1.94, 2, 7, 2.25, 2.31, 11.8, -0.89], ["Si", 1.33, 2, 4, 2.34, 2.37, 14.8, 0.38], ["Si", 2.09, 2, 4, 2.33, 2.35, 14.1, 0.44], ["Si", 3.06, 2, 4, 2.25, 2.32, 14.5, 0.51], ["Si", 3.86, 2, 4, 2.25, 2.32, 13.9, 0.56], ["Ni", 3.35, 2, 8, 2.32, 2.34, 11.1, -0.96], ["Si", 4.57, 2, 4, 2.3, 2.32, 14.0, 0.53], ["Ni", "bulk", null, 8, 2.33, 2.33, 11.0, -0.98], ["Si", "bulk", null, 4, 2.33, 2.33, 14.0, 0.49]]}, "r²SCAN_other_forms": [{"repeat_in_coincidence_cells": 4, "boundary_energy_J_m2": 0.761, "excess_volume_A3_per_A2": 0.29}, {"repeat_in_coincidence_cells": 3, "boundary_energy_J_m2": 0.822, "excess_volume_A3_per_A2": 0.3}], "r²SCAN_structure": {"about": "The relaxed bicrystal, in Cartesian Å. One boundary lies at z = 11.68, and the other at about 0.", "cell": [[3.809, 0.0, 0.0], [1.904, 6.316, 0.0], [0.0, 0.0, 23.364]], "atoms": ["Si 1.29 2.95 0.00", "Ni 1.74 0.50 0.00", "Si 3.23 4.45 0.00", "Si 5.58 6.23 1.33", "Ni 1.96 3.96 1.94", "Si 1.87 1.62 2.09", "Si 3.84 3.44 3.06", "Ni 3.79 1.08 3.35", "Si 1.91 5.13 3.86", "Si 1.89 0.54 4.57", "Ni 3.82 4.60 5.14", "Si 3.80 2.29 5.35", "Si 1.92 4.03 6.33", "Ni 1.89 1.72 6.54", "Si 3.82 5.78 7.11", "Si 3.80 1.19 7.82", "Ni 1.92 5.23 8.33", "Si 1.88 2.88 8.62", "Si 3.85 4.69 9.59", "Ni 3.75 2.36 9.74", "Si 0.14 0.09 10.35", "Si 2.48 1.87 11.68", "Si 4.42 3.37 11.68", "Ni 3.97 5.82 11.68", "Si 0.14 0.09 13.01", "Ni 3.75 2.36 13.62", "Si 3.85 4.69 13.77", "Si 1.88 2.88 14.74", "Ni 1.92 5.23 15.03", "Si 3.80 1.19 15.55", "Si 3.82 5.78 16.25", "Ni 1.89 1.72 16.83", "Si 1.92 4.03 17.03", "Si 3.80 2.29 18.01", "Ni 3.82 4.60 18.22", "Si 1.89 0.54 18.80", "Si 1.91 5.13 19.50", "Ni 3.79 1.08 20.02", "Si 3.84 3.44 20.30", "Si 1.87 1.62 21.27", "Ni 1.96 3.96 21.42", "Si 5.58 6.23 22.03"]}, "run_times": ["search for the boundary's low forms, on the learned potential NEP89 (in LAMMPS) and the learned potential PET-MAD, 2 runs: 1,232 to 1,263 s each on 16 vCPUs (AMD EPYC, Intel Xeon).", "r²SCAN relaxation of the bulk, in our DFT code (3 atoms): 19 s on 16 vCPUs (AMD EPYC).", "r²SCAN relaxation of one form of the boundary, with single points of it and of the perfect crystal, in our DFT code, 5 runs (42 to 126 atoms): 83 to 277 s each on 16 vCPUs (AMD EPYC).", "r²SCAN relaxation of one form of the boundary, with single points of it and of the perfect crystal, in our DFT code (168 atoms): 214 s on 32 vCPUs (AMD EPYC).", "choice of the supercell (126 atoms): 1 s on 16 vCPUs (Intel Xeon).", "r²SCAN relaxation of the boundary's supercell, in our DFT code, 2 runs (126 atoms): 26 to 53 s each on 16 vCPUs (AMD EPYC).", "search for the weakest cut, on the learned potential PET-MAD (42 atoms): 42 s on 16 vCPUs (Intel Xeon).", "r²SCAN relaxation and single point of the cleaved cell, in our DFT code (42 atoms): 225 s on 16 vCPUs (AMD EPYC).", "r²SCAN single points of the bicrystal and the perfect crystal, in our DFT code (42 atoms): 172 s on 16 vCPUs (AMD EPYC).", "PBEsol relaxation of the bulk, in our DFT code (3 atoms): 17 s on 16 vCPUs (AMD EPYC).", "PBEsol single points of the bicrystal and the perfect crystal, in our DFT code (42 atoms): 126 s on 16 vCPUs (AMD EPYC).", "PBEsol single point of the cleaved cell, in our DFT code (42 atoms): 117 s on 16 vCPUs (AMD EPYC).", "RPBE relaxation of the bulk, in our DFT code (3 atoms): 24 s on 16 vCPUs (AMD EPYC).", "RPBE single points of the bicrystal and the perfect crystal, in our DFT code (42 atoms): 98 s on 16 vCPUs (AMD EPYC).", "RPBE single point of the cleaved cell, in our DFT code (42 atoms): 129 s on 16 vCPUs (AMD EPYC).", "r²SCAN single points of the bicrystal and the perfect crystal, in our DFT code, 2 runs (126 to 168 atoms): 307 to 736 s each on 32 vCPUs (AMD EPYC)."]}